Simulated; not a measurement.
{"reaction": "PtCl2(CO) + N2O → PtOCl2(CO) + N2", "what": "Oxidation in the gas: N2O gives its O to the metal.", "about": "One reaction of two uncharged molecules in the gas. The first is a precursor for atomic layer or chemical vapour deposition, a fragment of one or the product of its earlier exchanges, and the other a co-reactant, etchant, by-product or radical that it may meet. Such reactions run where doses overlap, and are only analogues of those on a surface. The reaction was listed by rule, so the same pair may react faster in another way, and its molecules may never have been made. Each is taken as a monomer, though some, such as BH3 and many of Al's, dimerise. Formulas show which atoms are joined, and no multiple bonds.", "method": {"program": "PySCF 2.15.1, in Gaussian basis sets with density fitting. Elements beyond Kr have scalar-relativistic core potentials, and lighter ones no relativity.", "search": "The learned potential OrbMol-v2 searched each molecule's shapes, conformers and spins. It sought the path from random guesses with the bonds half made, and by drawing the free molecules together, and followed each saddle down on both sides. Isomers of one complex are taken to interconvert freely.", "structures": "The lowest few forms of each molecule and the lowest path's saddles were relaxed in ωB97X-D3(BJ), in def2-TZVP with def2-SVP on C and H. So were that path's intermediates, and the reactants' complex and the deepest one where the potential binds them by over 34 kJ/mol, in one whole spin. That functional also gave the harmonic vibrations (by finite differences), the dipoles, the Mayer bond orders and the Hirshfeld charges, whose free atoms are spherical, spin-restricted Hartree–Fock ones.", "energies": "Single points on those structures in def2-TZVPD, with no counterpoise correction. ωB97M-V is the main method, and each molecule has the spin that is lowest in it. Open shells are unrestricted, and so is a singlet saddle, pair's complex or molecule with a partly filled d shell, where ωB97X-D3(BJ) finds that lower. Those states were tested for stability only in that functional, from which the others start. The d⁰ molecules of Cr, Ru and Os were tested too, unless a doubt says otherwise, but are taken as open shells only where all four functionals prefer that by 8 kJ/mol or more, since exact exchange favours it. Other singlet molecules are restricted and untested. r²SCAN has no exact exchange, and usually puts barriers too low. Spin–orbit coupling is left out, but for the levels of free O, OH and halogen atoms, which are from separate first-order PBE0 runs in our DFT code.", "CCSD(T)": "On restricted Hartree–Fock orbitals with a frozen core, in def2-TZVPP, plus MP2's change on going to def2-QZVPP. It isn't extrapolated to a complete basis. Transition metals' outer s and p shells, and the d shells of Ga to Br and In to I, are correlated in these valence bases with no counterpoise correction, which overbinds their saddles and complexes (by up to 26 kJ/mol, or 39%, in a few tests in MP2).", "thermal_terms": "Ideal gases at 1 bar, of rigid rotors with unscaled harmonic vibrations, each in one conformer. The entropy of modes under about 100 cm⁻¹ is damped by Grimme's formula. All the methods share these terms.", "rates": "Transition-state theory from the free reactants over each saddle, with Eckart's tunnelling. That is in series with their meeting, as hard spheres 5 Å across, and with the products' parting, by detailed balance with such a meeting (or for a single product, with its falling apart at kT/h). They're forward rates, in the limit of high pressure, with any complex in a steady state. An error of 10 kJ/mol changes one eightfold at 300 °C. The shared entropies' error can be tenfold too, and isn't in the spread."}, "known_errors": ["Against measurements on small molecules, ωB97M-V missed three of our five marks. Its reaction enthalpies are off by 7 kJ/mol on average (8%) in 27 cases with no transition metal, which passed, and by 20 (24%) in 14 with one, which missed. Its 16 rates of abstraction are off threefold on average, which passed. Its 12 other rates are off twentyfold, and their changes between like cases by 106%, which missed. The worst are its only two of transition metals: Ti(NMe2)4 with NH3 is ten million times too slow, for no known reason, and Fe(CO)4 with H2, which changes spin, 20,000 times too fast. Its 20 activation energies are off by 7 kJ/mol (42%), which missed. In that order CCSD(T), which lacks that Ti case, is off by 6%, 16%, elevenfold, eightfold and 21%. Four more cases have no calculated rate. Nearly all the rates are of silanes and germanes, and none is of Mo, W, Ru, Rh or Ir, nor of an exchange between centres, a silylation, an addition to an oxo or a transfer of O.", "In 47 random cases with a rate, most of them small, a separate search from other random starts gave one over ten times higher in 1 (2%), by 300,000 times, and over ten times lower in 2.", "DFT refines only the potential's lowest saddle for a stage, unless that fails. "], "molecules": {"PtCl2(CO)": {"spin": "singlet", "charges_e": ["Pt +0.41"], "dipole_D": 1.05, "symmetry_number": 2}, "N2O": {"spin": "singlet", "reacting_bonds": ["N–O 1.18 Å, order 1.74"], "charges_e": ["N +0.22"], "dipole_D": 0.16, "symmetry_number": 1}, "PtOCl2(CO)": {"spin": "triplet", "other_spins_over_it_kJ_mol": {"singlet, as one determinant that mixes spins (⟨S²⟩ is 1.01 in ωB97M-V), so the pure spin's gap can be twice this": {"ωB97M-V": 37.9, "PW6B95-D3(BJ)": 34.6, "PBE0-D3(BJ)": 32.5, "r²SCAN-D4": 32.0}}, "reacting_bonds": ["Pt–O 1.81 Å, order 1.37"], "charges_e": ["Pt +0.46"], "dipole_D": 4.76, "symmetry_number": 1}, "N2": {"spin": "singlet", "dipole_D": 0.0, "symmetry_number": 2}}, "reaction_enthalpy_at_298_K_kJ_mol": {"ωB97M-V": -32.5, "PW6B95-D3(BJ)": -21.7, "PBE0-D3(BJ)": -8.1, "r²SCAN-D4": -31.8, "CCSD(T)": -45.2, "range": "37.1 kJ/mol, 133% of their mean size", "signs": "agree"}, "of_which_zero_point_kJ_mol": -9.0, "reaction_entropy_at_298_K_J_mol_K": 9.9, "ωB97M-V_reaction_free_energy_at_1_bar_kJ_mol": {"100 °C": -36.4, "200 °C": -37.8, "300 °C": -39.3, "400 °C": -41.0}, "paths": [{"whole_spin": "singlet", "tries": 584, "path": "The lowest found. A lower one may exist.", "stages": [{"saddle_between": "the reactants' complex and the products' complex, by descents in DFT", "imaginary_mode_cm-1": "987i", "enthalpy_over_the_free_reactants_at_298_K_kJ_mol": {"ωB97M-V": 106.9, "PW6B95-D3(BJ)": 114.6, "PBE0-D3(BJ)": 122.6, "r²SCAN-D4": 90.7, "CCSD(T)": 86.7, "range": "35.9 kJ/mol, 34% of their mean size", "signs": "agree"}, "of_which_zero_point_kJ_mol": -6.4, "entropy_at_298_K_J_mol_K": -132.5, "parting": ["N–O 1.71 Å, order 0.45"], "forming": ["Pt–O 1.91 Å, order 0.87"], "charge_on_the_first_reactants_atoms_e": -0.03, "spin_on_them": -0.17, "structure_Å": "Pt 0.00 0.00 0.00; C 0.82 -1.52 -0.82; O 1.33 -2.43 -1.26; Cl -0.96 1.68 1.15; Cl 2.04 0.30 0.96; N -4.05 0.67 -0.41; N -2.98 0.46 -0.35; O -1.58 -0.23 -1.05"}], "lowest_complexes_found": [{"what": "the reactants' complex", "enthalpy_over_the_free_reactants_at_298_K_kJ_mol": {"ωB97M-V": -71.3, "PW6B95-D3(BJ)": -56.8, "PBE0-D3(BJ)": -56.1, "r²SCAN-D4": -54.7, "range": "16.6 kJ/mol, 28% of their mean size", "signs": "agree"}, "entropy_at_298_K_J_mol_K": -144.8, "parting": ["N–O 1.21 Å, order 1.41"], "forming": ["Pt–O 2.19 Å, order 0.24"], "charge_on_the_first_reactants_atoms_e": -0.18}]}, {"whole_spin": "triplet", "tries": 752, "path": "The lowest found. A lower one may exist.", "stages": [{"saddle_between": "the reactants' complex and an intermediate with both the old and the new bonds, by descents in DFT", "imaginary_mode_cm-1": "813i", "enthalpy_over_the_free_reactants_at_298_K_kJ_mol": {"ωB97M-V": 198.7, "PBE0-D3(BJ)": 186.2, "r²SCAN-D4": 158.4, "CCSD(T)": 213.2, "range": "54.8 kJ/mol, 29% of their mean size", "signs": "agree"}, "of_which_zero_point_kJ_mol": -7.7, "entropy_at_298_K_J_mol_K": -123.4, "parting": ["N–O 1.28 Å, order 1.21"], "forming": ["Pt–O 2.12 Å, order 0.40"], "charge_on_the_first_reactants_atoms_e": 0.17, "spin_on_them": 1.46, "structure_Å": "Pt 0.00 0.00 0.00; C -0.64 1.66 -0.89; O -0.99 2.59 -1.41; Cl -1.76 -1.20 -0.69; Cl 1.98 0.90 0.54; N 1.79 -2.74 -0.65; N 1.33 -2.56 0.38; O 0.63 -1.73 1.05"}, {"saddle_between": "an intermediate with both the old and the new bonds and the products' complex, by descents in DFT", "imaginary_mode_cm-1": "272i", "enthalpy_over_the_free_reactants_at_298_K_kJ_mol": {"ωB97M-V": 179.1, "PW6B95-D3(BJ)": 183.8, "PBE0-D3(BJ)": 180.9, "r²SCAN-D4": 152.9, "CCSD(T)": 186.7, "range": "33.8 kJ/mol, 19% of their mean size", "signs": "agree"}, "of_which_zero_point_kJ_mol": -8.0, "entropy_at_298_K_J_mol_K": -135.2, "parting": ["N–O 1.45 Å, order 0.85"], "forming": ["Pt–O 1.97 Å, order 0.68"], "charge_on_the_first_reactants_atoms_e": 0.32, "spin_on_them": 1.04, "structure_Å": "Pt 0.00 0.00 0.00; C -0.54 1.80 -0.48; O -0.85 2.84 -0.77; Cl -1.95 -0.81 -0.69; Cl 1.79 0.79 1.06; N -0.34 -1.82 2.39; N 0.27 -2.40 1.61; O 0.64 -1.84 0.32"}]}], "rates": {"whole_spin": "singlet", "°C": [100, 200, 300, 400], "log10_rate_constant_cm3_per_molecule_and_s": {"ωB97M-V": [-28.1, -24.8, -22.7, -21.1], "PW6B95-D3(BJ)": [-29.1, -25.7, -23.4, -21.7], "PBE0-D3(BJ)": [-30.2, -26.6, -24.1, -22.4], "r²SCAN-D4": [-25.8, -23.0, -21.2, -19.9], "CCSD(T)": [-25.2, -22.6, -20.8, -19.6], "range": [5.0, 4.0, 3.3, 2.8]}, "ωB97M-V_log10_chance_per_collision": [-18.6, -15.4, -13.3, -11.8], "ωB97M-V_limited_at_300_°C_by": "a saddle", "ωB97M-V_tunnelling_factor_at_the_highest_saddle": [2.0, 1.5, 1.3, 1.2]}, "doubts": ["An open 5d shell has strong spin–orbit coupling, which is left out, and can move these energies by tens of kJ/mol.", "N2O's saddles are easily missed. In 49 such reactions of carbonyls, half as many tries again raised three rates (6%) by two to six powers of ten, so a far faster path may exist.", "Some of these results are doubtful; see the notes after them."], "notes_on_the_results": {"doubts": ["CCSD(T) is unsure for PtOCl2(CO), whose T1 diagnostic is 0.051.", "The triplet saddle didn't converge in PW6B95-D3(BJ).", "CCSD(T) is unsure for the triplet saddle, whose T1 diagnostic is 0.048.", "The rate is the singlet path's, which the products in their lowest spins can reach only by a change of spin. That crossing wasn't calculated, and can make it far slower, unless they can first form in that spin at little cost."]}, "run_times": ["search over shapes, conformers and spins, with the learned potential OrbMol-v2, 4 runs (2 to 6 atoms): 12 to 35 s each on 4 vCPUs (AMD EPYC, Intel Xeon).", "ωB97X-D3(BJ) relaxations and vibrations, and single points in four functionals, in PySCF, 2 runs (5 to 6 atoms): 673 to 4,242 s each on 16 vCPUs (AMD EPYC, Intel Xeon).", "ωB97X-D3(BJ) relaxations and vibrations, and single points in four functionals, in PySCF, 2 runs (2 to 3 atoms): 9 to 39 s each on 4 vCPUs (AMD EPYC).", "search for a reaction's path, with the learned potential OrbMol-v2, 6 runs (8 atoms): 158 to 548 s each on 16 vCPUs (AMD EPYC, Intel Xeon).", "ωB97X-D3(BJ) saddle search and vibrations, and single points in four functionals, in PySCF, 3 runs (8 atoms): 3,163 to 4,684 s each on 8 vCPUs (AMD EPYC).", "ωB97X-D3(BJ) relaxation of a complex, its vibrations, and single points in four functionals, in PySCF (8 atoms): 611 s on 8 vCPUs (AMD EPYC).", "CCSD(T) in a triple-zeta basis, and MP2 in that and a quadruple-zeta one, in PySCF, 2 runs (6 to 8 atoms): 3,067 to 4,105 s each on 16 vCPUs (AMD EPYC).", "CCSD(T) in a triple-zeta basis, and MP2 in that and a quadruple-zeta one, in PySCF, 2 runs (8 atoms): 7,320 to 9,433 s each on 32 vCPUs (AMD EPYC).", "CCSD(T) in a triple-zeta basis, and MP2 in that and a quadruple-zeta one, in PySCF (5 atoms): 563 s on 8 vCPUs (AMD EPYC).", "CCSD(T) in a triple-zeta basis, and MP2 in that and a quadruple-zeta one, in PySCF, 2 runs (2 to 3 atoms): 11 to 19 s each on 4 vCPUs (AMD EPYC)."]}